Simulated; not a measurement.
{"material": "I-42m Cu₂CdGeTe₄(001) on Pm-3m CsPbCl₃(100)", "family": "junctions of semiconductors and insulators", "design": {"substrate": "CsPbCl3", "film": "Cu2CdGeTe4", "fit": 1}, "method": "One abrupt interface between two stoichiometric slabs in vacuum, at 0 K, with the film strained to the substrate. Indices are on the axes of each space group's standard setting. Each crystal was relaxed beforehand in r²SCAN+rVV10 in VASP. The learned potential PET-MAD ranked its faces and endings, and with D3 chose the arrangement, and but for magnetic metals and some other magnets set the film's thinning and inner displacements and each slab's far face, which DFT holds as they are. r²SCAN+rVV10 in our DFT code (PAW, 480 eV, dipole correction) relaxed up to 6 Å on each side of the interface, and the same atoms of each slab alone, for up to three pairs of endings. The values are those of the pair with the highest work of separation less the cost of its two cuts, which is the potential's less what the bare slabs gain in DFT. Band edges are those of the unstrained bulk crystals in HSE06, plus any spin–orbit shift, lined up by the atoms' potentials in each slab's middle, and followed to the interface along any field there. The spin–orbit shifts of CsPbCl₃ and Cu₂CdGeTe₄ are HSE06's own, on that build. They're how far the whole zone's edges move, against the mean potential, when the coupling is turned on.", "check_against_measurements": {"summary": "The valence offsets were compared with published measurements on 103 pairs, whatever face was measured, and the conduction offsets on 40, many of them derived from measured gaps. They were 0.91 and 0.93 eV off (root mean square). Half of the valence offsets were within 0.38 eV, but 19 missed by over 1 eV, and the worst by 3.9 eV. Sorted afterwards, those with a face that is said to be made neutral by a partly filled plane, or with a warning of a field, did no better than predicting no change, and those with a gap of over 6 eV were about 1.2 eV off. The work and the dipole are unchecked. About a fifth of the library was added after this comparison: most of its magnets, ordered alloys and semimetals, every crystal of over 24 atoms, and those with Pr, Nd or a noble gas.", "properties": {"valence offset": {"bar": "missed, with a mean error in a change of 0.92 eV, against a bar of 0.35 and 1.76 for predicting no change", "least_change_taken_as_resolved": "0.95 eV"}, "conduction offset": {"bar": "missed, with a mean error in a change of 0.70 eV, against a bar of 0.35 and 1.42 for predicting no change", "least_change_taken_as_resolved": "0.95 eV"}}}, "known_limit": "Our DFT code often warns that a k-mesh, which is shifted off Γ, lacks the crystal's symmetry. For 107 bulk crystals with that warning, the HSE06 gaps were within 0.1 eV of VASP's. Its effect on the slabs is untested.", "warnings": ["Nothing tests how far the two crystals would react in time, or whether this interface could be grown. Other faces, endings or oxygen contents can give very different values."], "caution": "Some of these results are doubtful; see the notes after them.", "substrate": {"formula": "CsPbCl3", "space_group": "Pm-3m", "lattice_lengths_A": [5.625, 5.625, 5.625], "face": "(100)", "cells_in_the_ending": 1, "outer_planes_before_relaxing": "PbCl₂, CsCl at 2.8 Å", "on_the_relaxed_bare_face": "each element's outermost atom lies at a depth of 0.0 Å for Pb, 0.4 Å for Cl and 2.7 Å for Cs", "hse06_gap_eV": 1.34, "r2scan_rvv10_gap_without_spin_orbit_coupling_eV": 2.31, "spin_orbit_coupling_included": true, "bare_ionisation_energy_eV": 4.89, "bare_electron_affinity_eV": 3.55}, "film": {"formula": "Cu2CdGeTe4", "space_group": "I-42m", "lattice_lengths_A": [6.153, 6.153, 11.938], "face": "(001)", "cells_in_the_ending": 1, "outer_planes_before_relaxing": "Cu, Te₂ at 1.3 Å, CdGe at 3.0 Å (the cut goes through a plane of Cu₂, and leaves it partly filled, with Cu)", "on_the_relaxed_bare_face": "each element's outermost atom lies at a depth of 0.0 Å for Cu, 0.0 Å for Te, 1.6 Å for Cd and 1.7 Å for Ge", "note": "The lattice lengths are the unstrained crystal's, and the bare levels the strained film's.", "hse06_gap_eV": 0.45, "r2scan_rvv10_gap_without_spin_orbit_coupling_eV": 0.16, "spin_orbit_coupling_included": true, "bare_ionisation_energy_eV": 4.82, "bare_electron_affinity_eV": 4.37}, "fit": "4 cells of Cu₂CdGeTe₄(001) on 5 of CsPbCl₃(100), with [100] along [012], in 158.2 Å² and 228 atoms; the film is strained by +2.2% and +2.2% in the plane and −3.1% along its normal", "values": {"valence_offset_eV": 0.74, "conduction_offset_eV": -0.15, "work_of_separation_J_per_m2": 0.34, "shortest_distance_across_A": 2.33, "interface_dipole_eV": 0.66, "alignment": "straddling (type I), with the lower conduction edge in Cu₂CdGeTe₄ and the higher valence edge in Cu₂CdGeTe₄"}, "standard_errors": {}, "definitions": {"valence_offset_eV": "The film's valence edge less the substrate's.", "conduction_offset_eV": "The film's conduction edge less the substrate's.", "work_of_separation_J_per_m2": "The energy to part the interface into two relaxed slabs, with the film still strained.", "shortest_distance_across_A": "The shortest distance between an atom of the substrate and one of the film.", "interface_dipole_eV": "How far joining raises the film's levels against the substrate's, from where a common vacuum level puts them."}, "search": ["the learned potential PET-MAD, with D3's dispersion, relaxed 32 placings of 2 pairs of endings, and has a work of separation of 0.30 J/m² for this one", "CsPbCl₃ ends, before relaxing and in one cell of its face, in PbCl₂, CsCl at 2.8 Å", "Cu₂CdGeTe₄ ends, before relaxing and in one cell of its face, in Cu, Te₂ at 1.3 Å, CdGe at 3.0 Å (the cut goes through a plane of Cu₂, and leaves it partly filled, with Cu)"], "other_endings": ["in the same DFT with CsPbCl₃ ending in CsCl, PbCl₂ at 2.8 Å, which ranks 0.11 J/m² behind: valence offset +0.50 eV, conduction offset −0.39 eV, dipole +0.78 eV and work of separation 0.23 J/m², with a bare ionisation energy of 4.54 eV for CsPbCl₃ and Cu–Cl nearest across (its joined cell's furthest atom, of Cu, moved 1.32 Å; less sure, for a field in a slab, a rearranged joined cell and a rearranged bare slab)"], "bonding": "shortest distance across 2.33 Å (Cu–Cl, the film's atom first); contacts within 1.17 times their covalent radii and 0.7 Å of both atoms' shortest: Cu–Cl 2.5 per nm² at 2.33–2.38 Å, Cu–Pb 1.3 per nm² at 2.98 Å, Te–Pb 1.3 per nm² at 3.31 Å", "structure": {"cell_A": [[5.625, 11.25, 0.0], [-11.25, 5.625, 0.0], [0.0, 0.0, 57.6]], "symbols": "Cs Cl Pb Cl Cl Cs Cl Pb Cl Cl Cs Cl Pb Cl Cl Cs Cl Pb Cl Cl Cs Cl Pb Cl Cl Cs Cl Pb Cl Cl Cs Cl Pb Cl Cl Cs Cl Pb Cl Cl Cs Cl Pb Cl Cl Cs Cl Pb Cl Cl Cs Cl Pb Cl Cl Cs Cl Pb Cl Cl Cs Cl Pb Cl Cl Cs Cl Pb Cl Cl Cs Cl Pb Cl Cl Cs Cl Pb Cl Cl Cs Cl Pb Cl Cl Cs Cl Pb Cl Cl Cs Cl Pb Cl Cl Cs Cl Pb Cl Cl Cu Te Te Cd Ge Te Te Cu Cu Te Te Cd Ge Te Te Cu Cu Te Te Cd Ge Te Te Cu Cu Te Te Cd Ge Te Te Cu Cu Te Te Cd Ge Te Te Cu Cu Te Te Cd Ge Te Te Cu Cu Te Te Cd Ge Te Te Cu Cu Te Te Cd Ge Te Te Cu Cu Te Te Cd Ge Te Te Cu Cu Te Te Cd Ge Te Te Cu Cu Te Te Cd Ge Te Te Cu Cu Te Te Cd Ge Te Te Cu Cu Te Te Cd Ge Te Te Cu Cu Te Te Cd Ge Te Te Cu Cu Te Te Cd Ge Te Te Cu Cu Te Te Cd Ge Te Te Cu", "substrate_atoms": 100, "positions_from_the_learned_potential_A": [[-5.63, 5.62, 7.74], [-2.85, 8.43, 7.2], [-2.82, 8.44, 9.97], [-5.63, 8.42, 10.1], [-2.83, 5.63, 10.1], [-5.63, 5.63, 12.89], [-2.81, 8.44, 12.89], [-2.81, 8.44, 15.7], [-5.63, 8.44, 15.7], [-2.81, 5.63, 15.7], [-5.63, 5.63, 18.52], [-2.81, 8.44, 18.52], [-2.81, 8.44, 21.33], [-5.63, 8.44, 21.33], [-2.81, 5.63, 21.33], [-5.59, 5.63, 24.17], [-2.56, 8.09, 24.16], [-3.05, 8.56, 26.86], [-5.71, 8.73, 26.18], [-3.03, 5.67, 27.0], [-5.63, 11.25, 7.74], [-2.85, 14.05, 7.2], [-2.82, 14.07, 9.97], [-5.63, 14.05, 10.1], [-2.83, 11.25, 10.1], [-5.63, 11.25, 12.89], [-2.81, 14.06, 12.89], [-2.81, 14.06, 15.7], [-5.63, 14.06, 15.7], [-2.81, 11.25, 15.7], [-5.63, 11.25, 18.52], [-2.81, 14.06, 18.52], [-2.81, 14.06, 21.33], [-5.63, 14.06, 21.33], [-2.81, 11.25, 21.33], [-5.69, 11.51, 24.03], [-3.05, 14.42, 24.16], [-2.52, 13.93, 26.84], [-5.55, 13.88, 26.9], [-2.78, 11.24, 26.03], [5.62, 11.25, 7.74], [-8.47, 8.43, 7.2], [-8.45, 8.44, 9.97], [-0.01, 2.8, 10.1], [-8.46, 5.63, 10.1], [0.0, 0.0, 12.89], [-8.44, 8.44, 12.89], [-8.44, 8.44, 15.7], [0.0, 2.81, 15.7], [-8.44, 5.63, 15.7], [0.0, 0.0, 18.52], [-8.44, 8.44, 18.52], [-8.44, 8.44, 21.33], [0.0, 2.81, 21.33], [-8.44, 5.63, 21.33], [-11.2, 5.63, 23.97], [-8.45, 7.99, 24.18], [-8.5, 8.56, 26.85], [0.03, 2.78, 26.22], [-8.1, 5.56, 27.01], [-0.01, 5.62, 7.74], [2.78, 8.43, 7.2], [2.8, 8.44, 9.97], [-0.01, 8.42, 10.1], [2.79, 5.63, 10.1], [0.0, 5.63, 12.89], [2.81, 8.44, 12.89], [2.81, 8.44, 15.7], [0.0, 8.44, 15.7], [2.81, 5.63, 15.7], [0.0, 5.63, 18.52], [2.81, 8.44, 18.52], [2.81, 8.44, 21.33], [0.0, 8.44, 21.33], [2.81, 5.63, 21.33], [-0.03, 5.64, 24.02], [2.82, 8.42, 24.17], [2.85, 8.42, 27.02], [-0.01, 8.57, 26.91], [2.7, 5.63, 26.2], [-0.01, 11.25, 7.74], [-2.85, 2.8, 7.2], [-2.82, 2.81, 9.97], [-0.01, 14.05, 10.1], [2.79, 11.25, 10.1], [0.0, 11.25, 12.89], [-2.81, 2.81, 12.89], [-2.81, 2.81, 15.7], [-0.0, 14.06, 15.7], [2.81, 11.25, 15.7], [0.0, 11.25, 18.52], [-2.81, 2.81, 18.52], [-2.81, 2.81, 21.33], [-0.0, 14.06, 21.33], [2.81, 11.25, 21.33], [0.1, 10.98, 24.01], [-2.74, 3.24, 24.18], [-2.7, 2.65, 26.84], [0.13, 13.77, 26.14], [2.95, 11.22, 26.18], [-4.17, 8.43, 50.4], [-0.42, 11.82, 50.39], [-5.11, 10.66, 50.39], [-2.76, 11.23, 48.83], [-1.36, 7.01, 48.74], [-3.49, 13.46, 47.16], [-2.02, 9.01, 47.16], [0.06, 9.82, 45.88], [-4.16, 8.42, 45.88], [-4.74, 10.57, 44.59], [-0.78, 11.89, 44.6], [-1.35, 7.01, 42.99], [-2.76, 11.23, 42.99], [-2.1, 9.25, 41.38], [-3.42, 13.22, 41.38], [-4.16, 8.42, 40.09], [0.06, 9.82, 40.1], [-0.52, 11.97, 38.81], [-5.0, 10.48, 38.81], [-2.76, 11.23, 37.2], [-1.35, 7.01, 37.2], [-3.5, 13.47, 35.6], [-2.01, 9.0, 35.6], [0.06, 9.82, 34.31], [-4.16, 8.42, 34.31], [-4.78, 10.56, 33.05], [-0.73, 11.9, 33.05], [-1.32, 6.89, 31.39], [-2.75, 11.23, 31.53], [-2.17, 9.23, 29.96], [-3.32, 13.24, 29.96], [-5.62, 12.93, 29.04], [-1.35, 14.06, 50.4], [-3.24, 6.2, 50.39], [-7.92, 5.04, 50.39], [-5.58, 5.6, 48.83], [1.46, 12.64, 48.74], [-6.3, 7.83, 47.16], [-4.84, 3.38, 47.16], [-2.76, 4.2, 45.88], [-1.35, 14.04, 45.88], [-7.55, 4.94, 44.59], [-3.59, 6.27, 44.6], [1.46, 12.64, 42.99], [-5.57, 5.61, 42.99], [-4.91, 3.63, 41.38], [-6.23, 7.59, 41.38], [-1.35, 14.04, 40.09], [-2.75, 4.2, 40.1], [-3.33, 6.35, 38.81], [-7.81, 4.86, 38.81], [-5.57, 5.61, 37.2], [1.46, 12.64, 37.2], [-6.32, 7.85, 35.6], [-4.82, 3.37, 35.6], [-2.76, 4.2, 34.31], [-1.35, 14.04, 34.31], [-7.56, 4.95, 33.03], [-3.57, 6.26, 33.03], [1.45, 12.7, 31.35], [-5.57, 5.61, 31.45], [-5.07, 3.64, 29.79], [-6.05, 7.58, 29.79], [-8.3, 6.69, 29.16], [1.46, 5.62, 50.4], [-6.05, 14.63, 50.39], [0.52, 7.85, 50.39], [2.86, 8.41, 48.83], [-6.98, 9.82, 48.74], [2.14, 10.65, 47.16], [-7.65, 11.82, 47.16], [-5.57, 12.64, 45.88], [1.46, 5.6, 45.88], [0.88, 7.76, 44.59], [-6.4, 14.7, 44.6], [-6.98, 9.83, 42.99], [2.87, 8.42, 42.99], [-7.72, 12.07, 41.38], [2.21, 10.4, 41.38], [1.46, 5.6, 40.09], [-5.57, 12.64, 40.1], [-6.15, 14.79, 38.81], [0.63, 7.67, 38.81], [2.86, 8.42, 37.2], [-6.98, 9.83, 37.2], [2.12, 10.66, 35.6], [-7.64, 11.81, 35.6], [-5.57, 12.64, 34.31], [1.46, 5.6, 34.31], [0.87, 7.76, 33.04], [-6.38, 14.71, 33.04], [-6.96, 9.76, 31.35], [2.87, 8.42, 31.47], [-7.83, 12.08, 29.82], [2.33, 10.39, 29.82], [0.13, 9.54, 29.04], [4.27, 11.24, 50.4], [-8.86, 9.01, 50.39], [-2.3, 2.22, 50.39], [0.05, 2.79, 48.83], [-4.17, 15.45, 48.74], [-0.67, 5.02, 47.16], [-10.46, 6.2, 47.16], [-8.38, 7.01, 45.88], [4.28, 11.23, 45.88], [-1.93, 2.13, 44.59], [-9.21, 9.08, 44.6], [-4.17, 15.45, 42.99], [0.05, 2.8, 42.99], [-10.53, 6.44, 41.38], [-0.6, 4.78, 41.38], [4.28, 11.23, 40.09], [-8.38, 7.01, 40.1], [-8.96, 9.16, 38.81], [-2.18, 2.05, 38.81], [0.05, 2.79, 37.2], [-4.17, 15.45, 37.2], [-0.69, 5.03, 35.6], [-10.45, 6.19, 35.6], [-8.38, 7.01, 34.31], [4.28, 11.23, 34.31], [-1.93, 2.14, 33.0], [-9.2, 9.08, 33.0], [-4.19, 15.57, 31.38], [0.05, 2.79, 31.39], [-10.71, 6.44, 29.73], [-0.42, 4.78, 29.73], [-2.82, 4.54, 29.14]], "relaxed_positions_A": [[-5.63, 5.62, 7.74], [-2.85, 8.43, 7.2], [-2.82, 8.44, 9.97], [-5.63, 8.42, 10.1], [-2.83, 5.63, 10.1], [-5.63, 5.63, 12.89], [-2.81, 8.44, 12.89], [-2.81, 8.44, 15.7], [-5.63, 8.44, 15.7], [-2.81, 5.63, 15.7], [-5.63, 5.63, 18.52], [-2.81, 8.44, 18.52], [-2.81, 8.44, 21.33], [-5.63, 8.44, 21.33], [-2.81, 5.63, 21.33], [-5.6, 5.63, 24.16], [-2.57, 8.08, 24.16], [-3.06, 8.57, 26.84], [-5.71, 8.75, 26.16], [-3.06, 5.67, 26.99], [-5.63, 11.25, 7.74], [-2.85, 14.05, 7.2], [-2.82, 14.07, 9.97], [-5.63, 14.05, 10.1], [-2.83, 11.25, 10.1], [-5.63, 11.25, 12.89], [-2.81, 14.06, 12.89], [-2.81, 14.06, 15.7], [-5.63, 14.06, 15.7], [-2.81, 11.25, 15.7], [-5.63, 11.25, 18.52], [-2.81, 14.06, 18.52], [-2.81, 14.06, 21.33], [-5.63, 14.06, 21.33], [-2.81, 11.25, 21.33], [-5.69, 11.51, 23.99], [-3.05, 14.42, 24.16], [-2.52, 13.92, 26.82], [-5.55, 13.92, 26.88], [-2.79, 11.24, 26.01], [5.62, 11.25, 7.74], [-8.47, 8.43, 7.2], [-8.45, 8.44, 9.97], [-0.01, 2.8, 10.1], [-8.46, 5.63, 10.1], [0.0, 0.0, 12.89], [-8.44, 8.44, 12.89], [-8.44, 8.44, 15.7], [0.0, 2.81, 15.7], [-8.44, 5.63, 15.7], [0.0, 0.0, 18.52], [-8.44, 8.44, 18.52], [-8.44, 8.44, 21.33], [0.0, 2.81, 21.33], [-8.44, 5.63, 21.33], [-11.2, 5.64, 23.96], [-8.46, 8.02, 24.19], [-8.51, 8.58, 26.84], [0.02, 2.79, 26.23], [-8.08, 5.57, 26.99], [-0.01, 5.62, 7.74], [2.78, 8.43, 7.2], [2.8, 8.44, 9.97], [-0.01, 8.42, 10.1], [2.79, 5.63, 10.1], [0.0, 5.63, 12.89], [2.81, 8.44, 12.89], [2.81, 8.44, 15.7], [0.0, 8.44, 15.7], [2.81, 5.63, 15.7], [0.0, 5.63, 18.52], [2.81, 8.44, 18.52], [2.81, 8.44, 21.33], [0.0, 8.44, 21.33], [2.81, 5.63, 21.33], [-0.04, 5.62, 24.0], [2.83, 8.42, 24.16], [2.84, 8.42, 26.99], [-0.02, 8.55, 26.88], [2.71, 5.63, 26.17], [-0.01, 11.25, 7.74], [-2.85, 2.8, 7.2], [-2.82, 2.81, 9.97], [-0.01, 14.05, 10.1], [2.79, 11.25, 10.1], [0.0, 11.25, 12.89], [-2.81, 2.81, 12.89], [-2.81, 2.81, 15.7], [0.0, 14.06, 15.7], [2.81, 11.25, 15.7], [0.0, 11.25, 18.52], [-2.81, 2.81, 18.52], [-2.81, 2.81, 21.33], [0.0, 14.06, 21.33], [2.81, 11.25, 21.33], [0.1, 10.98, 23.99], [-2.74, 3.22, 24.18], [-2.7, 2.64, 26.83], [0.13, 13.75, 26.13], [2.95, 11.22, 26.16], [-4.17, 8.43, 50.41], [-0.42, 11.82, 50.39], [-5.11, 10.66, 50.39], [-2.76, 11.23, 48.84], [-1.36, 7.01, 48.75], [-3.49, 13.46, 47.16], [-2.02, 9.01, 47.16], [0.06, 9.82, 45.88], [-4.16, 8.42, 45.88], [-4.74, 10.57, 44.6], [-0.78, 11.89, 44.6], [-1.35, 7.01, 42.99], [-2.76, 11.23, 42.99], [-2.1, 9.25, 41.38], [-3.42, 13.22, 41.39], [-4.16, 8.42, 40.1], [0.06, 9.83, 40.1], [-0.52, 11.98, 38.81], [-4.99, 10.49, 38.82], [-2.76, 11.23, 37.21], [-1.35, 7.02, 37.21], [-3.5, 13.47, 35.6], [-2.01, 9.0, 35.6], [0.06, 9.82, 34.31], [-4.16, 8.42, 34.32], [-4.78, 10.56, 33.05], [-0.73, 11.9, 33.05], [-1.31, 6.89, 31.38], [-2.76, 11.23, 31.53], [-2.17, 9.23, 29.96], [-3.34, 13.23, 29.95], [-5.63, 12.96, 29.0], [-1.35, 14.06, 50.41], [-3.24, 6.2, 50.39], [-7.92, 5.04, 50.39], [-5.58, 5.6, 48.84], [1.46, 12.64, 48.75], [-6.3, 7.84, 47.16], [-4.83, 3.38, 47.16], [-2.75, 4.2, 45.88], [-1.35, 14.04, 45.88], [-7.55, 4.94, 44.6], [-3.59, 6.27, 44.6], [1.46, 12.64, 42.99], [-5.57, 5.61, 42.99], [-4.91, 3.63, 41.38], [-6.23, 7.59, 41.39], [-1.35, 14.04, 40.1], [-2.75, 4.2, 40.1], [-3.33, 6.35, 38.81], [-7.81, 4.86, 38.82], [-5.57, 5.61, 37.21], [1.46, 12.64, 37.21], [-6.31, 7.85, 35.6], [-4.82, 3.37, 35.6], [-2.75, 4.2, 34.31], [-1.35, 14.04, 34.32], [-7.56, 4.95, 33.03], [-3.57, 6.26, 33.03], [1.45, 12.7, 31.35], [-5.57, 5.61, 31.43], [-5.07, 3.64, 29.77], [-6.07, 7.58, 29.77], [-8.29, 6.65, 29.11], [1.46, 5.62, 50.41], [-6.05, 14.63, 50.39], [0.52, 7.85, 50.39], [2.86, 8.42, 48.84], [-6.98, 9.83, 48.75], [2.14, 10.65, 47.16], [-7.65, 11.82, 47.16], [-5.57, 12.64, 45.88], [1.46, 5.61, 45.88], [0.89, 7.76, 44.6], [-6.4, 14.7, 44.6], [-6.98, 9.83, 42.99], [2.87, 8.42, 42.99], [-7.72, 12.07, 41.38], [2.21, 10.41, 41.39], [1.46, 5.61, 40.1], [-5.57, 12.64, 40.1], [-6.15, 14.79, 38.81], [0.63, 7.67, 38.82], [2.87, 8.42, 37.21], [-6.98, 9.83, 37.21], [2.12, 10.66, 35.6], [-7.63, 11.81, 35.6], [-5.57, 12.64, 34.31], [1.46, 5.61, 34.32], [0.87, 7.75, 33.04], [-6.38, 14.71, 33.04], [-6.96, 9.77, 31.35], [2.87, 8.42, 31.45], [-7.82, 12.07, 29.81], [2.31, 10.39, 29.8], [0.12, 9.51, 29.0], [4.27, 11.24, 50.41], [-8.86, 9.01, 50.39], [-2.3, 2.22, 50.39], [0.05, 2.79, 48.84], [-4.17, 15.45, 48.75], [-0.67, 5.02, 47.16], [-10.46, 6.2, 47.16], [-8.38, 7.01, 45.88], [4.28, 11.23, 45.88], [-1.93, 2.13, 44.6], [-9.21, 9.08, 44.6], [-4.17, 15.45, 42.99], [0.05, 2.8, 42.99], [-10.53, 6.44, 41.38], [-0.6, 4.78, 41.39], [4.28, 11.23, 40.1], [-8.38, 7.01, 40.1], [-8.96, 9.16, 38.81], [-2.18, 2.05, 38.82], [0.05, 2.8, 37.21], [-4.16, 15.45, 37.21], [-0.69, 5.04, 35.6], [-10.45, 6.19, 35.6], [-8.38, 7.01, 34.31], [4.28, 11.23, 34.32], [-1.93, 2.14, 33.0], [-9.21, 9.08, 33.0], [-4.2, 15.57, 31.38], [0.05, 2.8, 31.38], [-10.69, 6.45, 29.71], [-0.45, 4.77, 29.7], [-2.84, 4.57, 29.1]], "largest_force_eV_per_A": 0.028}, "notes_on_the_results": {"warnings": ["The slab of CsPbCl₃ carries a field, by which its levels are put 0.16 eV higher at the interface than in its middle. The values are less sure for that.", "Cu₂CdGeTe₄'s bare levels, and so the dipole, are those of its partly filled plane, and may be far from a real surface's. So may the line-up, where the crystals hardly bond.", "Alone, the slab of Cu₂CdGeTe₄ has rearranged, moving an atom of Cu by 1.2 Å. Its bare levels are that slab's, and the work is measured against it.", "The comparison with measurements had no search of the whole zone, and took every spin–orbit shift from r²SCAN, so it doesn't test how the edges of CsPbCl₃ and Cu₂CdGeTe₄ are found here."]}, "run_times": ["structure search with the learned potential PET-MAD and D3 (228 atoms): 267 s on 16 vCPUs (Intel Xeon).", "r²SCAN+rVV10 potentials and edges of a bulk crystal in our DFT code, 2 runs (5 to 8 atoms): 5 to 7 s each on 16 vCPUs (AMD EPYC).", "HSE06 band edges of a bulk crystal in our DFT code, 2 runs (5 to 8 atoms): 9 to 37 s each on 16 vCPUs (AMD EPYC).", "r²SCAN+rVV10 relaxation of a slab in our DFT code, 5 runs (100 to 228 atoms): 197 to 4,164 s each on 16 vCPUs (Intel Xeon).", "r²SCAN+rVV10 single point of a slab in our DFT code, 5 runs (100 to 228 atoms): 51 to 587 s each on 16 vCPUs (AMD EPYC, Intel Xeon).", "HSE06 band edges of CsPbCl₃, at listed points and over the zone, in our DFT code (5 atoms): 10 s on 16 vCPUs (AMD EPYC).", "HSE06 band edges of CsPbCl₃ over the zone, without and with spin–orbit coupling, each started from r²SCAN, in our DFT code (5 atoms): 109 s on 16 vCPUs (Intel Xeon).", "HSE06 band edges of Cu₂CdGeTe₄, at listed points and over the zone, in our DFT code (8 atoms): 32 s on 16 vCPUs (AMD EPYC).", "HSE06 band edges of Cu₂CdGeTe₄ over the zone, without and with spin–orbit coupling, each started from r²SCAN, in our DFT code (8 atoms): 765 s on 16 vCPUs (Intel Xeon)."]}